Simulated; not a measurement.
{"formula": "Hf8C5N3", "space_group": "R-3m", "property": "orbital make-up of the electronic states", "method": {"name": "r²SCAN, with Löwdin's projections of the states", "program": "our DFT code", "known_error": "In our tests on 61 crystals, our DFT code and VASP agreed within 0.05 eV on a centre and 1 point on a share nine times in ten, but another choice of orbitals often changes a share by 10 to 60% of itself, and typically moves a centre by 0.1 eV, or by 0.3 for an early metal's d and 0.7 for a metal's p."}, "notes": ["Our DFT code projects the states on free atoms' orbitals, made orthogonal by Löwdin's method, and our own script averages over energy, so counts and shares are approximate.", "A shell's centre is the mean energy of the middle 80% of its filled states, over all its element's atoms, and its marks are the means around their 10% and 90% points. Its count includes its share of the bonds, so a formally empty shell has one too.", "What a shell has below the lowest energy that is counted, as in the 2s bands of N, O and F, is left out, so its count can be short.", "Energies are from the Fermi level, and states are counted down to −12 eV. A shell may have gaps between its marks, so its centre is a mean and needn't be a level. Weight in a distant band can pull a mark far out, and the centre too.", "Densities of states are of both spins, and are converged to about 5%, except beside narrow peaks and in dips. Those at the Fermi level are averaged over about 0.1 eV, so beside a steep edge they take in its tail.", "The rest of the states lies in shells that aren't named, such as most elements' outer s, or in no orbital, as between the atoms. Most metals' empty p shells aren't projected on, so their neighbours' counts and shares take in part of that weight.", "These states are calculated without spin–orbit coupling, which would split Hf 5d."], "values": {"filled_shells": {"Hf 5d": {"electrons_per_atom": 2.5, "centre_eV": -4.29, "lower_mark_eV": -8.9, "upper_mark_eV": -1.7}, "C 2p": {"electrons_per_atom": 3.4, "centre_eV": -3.65, "lower_mark_eV": -5.7, "upper_mark_eV": -2.0}, "N 2p": {"electrons_per_atom": 4.2, "centre_eV": -5.12, "lower_mark_eV": -6.6, "upper_mark_eV": -3.0}}, "states_at_the_fermi_level_per_eV_per_atom": 0.2, "mean_states_per_eV_per_atom_in_ranges_from_the_fermi_level": {"−1.5 to 0 eV": 0.13, "−0.3 to 0 eV": 0.18, "0 to 0.3 eV": 0.2, "0 to 1.5 eV": 0.25}, "shares_at_the_fermi_level_percent": {"Hf 5d": 69, "C 2p": 17, "N 2p": 10, "the rest": 4}, "states_at_the_fermi_level_per_eV_per_atom_of_its_element": {"Hf 5d": 0.27, "C 2p": 0.11, "N 2p": 0.11}}, "structure": {"cell": {"a": 6.505, "c": 15.935}, "sites": [["Hf", "6c", 0, 0, 0.2484], ["Hf", "18h", 0.166, 0.834, 0.084], ["C", "3a", 0, 0, 0], ["C", "3b", 0, 0, 0.5], ["C", "9d", 0.5, 0, 0.5], ["N", "9e", 0.5, 0, 0]], "relaxed_in": "r²SCAN", "starting_structure": "a guess, made by putting other elements into another crystal's structure, and relaxing or resizing it with learned potentials"}, "ground_state": {"method": "r²SCAN", "program": "our DFT code", "energy_above_hull_meV_per_atom": 5, "magnetic_order": "none"}, "notes_on_the_results": {"notes": ["Within 1.5 eV of the Fermi level the density of states, per eV and atom and averaged over about 0.1 eV, is highest (0.32) at the upper end of that range. Within 1.5 eV of the Fermi level it is lowest (0.075) at −1.15 eV."]}, "run_times": {"this_property": ["Our DFT code, r²SCAN single point with density of states (16 atoms, 7×7×7 k-mesh, 13×13×13 k-mesh for the density of states): 41 s on 16 vCPUs (AMD EPYC)."]}}